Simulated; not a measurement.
{"formula": "Ba3RhGa3", "space_group": "C2/m", "property": "Bader charges", "method": {"name": "r²SCAN, with Bader's analysis of the density", "program": "our DFT code", "known_error": "In our tests on over 100 crystals, our DFT code's and VASP's mean charges of an element differed by 0.01 e in the median, and by about 0.3 e at most, in perchlorates, where our DFT code's match a calculation with all the electrons."}, "notes": ["Sites are numbered by element in the order of the structure's list, and are given only where an element's atoms differ by 0.05 e or more.", "A Bader charge is not an oxidation state: in a salt it's usually smaller, and in an alloy it also counts how the atoms share the space.", "Our own script averages the atoms' charges, and gives any maximum of the density on a bond between two like atoms of a non-metal or metalloid to those atoms.", "Electrons between the atoms, as in an electride, count as an atom's unless the density has a maximum there."], "values": {"mean_charges_e": {"Ba": 1.09, "Rh": -1.19, "Ga": -0.7}, "charges_of_unlike_sites_e": {"Ba1": 1.13, "Ba2": 1.07, "Ba3": 1.07, "Ga1": -0.12, "Ga2": -1.08, "Ga3": -0.89}, "mean_basin_volumes_Å3": {"Ba": 31.7, "Rh": 27.1, "Ga": 30.8}}, "structure": {"cell": {"a": 13.128, "b": 4.338, "c": 16.07, "beta": 110.34}, "sites": [["Ba", "4i", 0.0176, 0, 0.3914], ["Ba", "4i", 0.1097, 0, 0.9189], ["Ba", "4i", 0.2448, 0, 0.2412], ["Rh", "4i", 0.2797, 0, 0.6127], ["Ga", "4i", 0.3006, 0, 0.4623], ["Ga", "4i", 0.4076, 0, 0.9214], ["Ga", "4i", 0.4487, 0, 0.7578]], "relaxed_in": "r²SCAN", "starting_structure": "a guess, made by putting other elements into a known structure and scaling its cell"}, "ground_state": {"method": "r²SCAN", "program": "our DFT code", "energy_above_hull_meV_per_atom": 85, "magnetic_order": "none"}, "run_times": {"this_property": ["Our DFT code, r²SCAN single point with Bader charges (14 atoms, 216 k-points): 23 s on 16 vCPUs (AMD EPYC)."]}}